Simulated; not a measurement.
{"series": "Paramagnetic pairs with W on a site of Hf in Hf₀.₅Zr₀.₅O₂ in hafnia's polar orthorhombic form, with Hf and Zr in alternate (001) planes, at the charge -1", "what_changes": "its partner (a small v is a vacancy)", "about": "These values are gathered from the members' own records, and the series may have further members that aren't given here. A pair of members is compared in the methods that have both. The methods disagree on it if two put it in opposite orders, each by more than any stated margin, and it's otherwise too close to tell if one is within that margin. Signs are counted likewise. A percentage is null where the mean size is within the margin. Agreement between methods doesn't show that they're right.", "quantities": [{"quantity": "the principal hyperfine coupling of ¹⁷⁷Hf, for the shell and along the axis where it's largest in HSE06, in MHz", "methods_and_checks": ["These are calculated by DFT in VASP, in HSE06, a dielectric-dependent PBE0, r²SCAN and PBEsol, all at HSE06's static structure, with no spin–orbit coupling. Even in the hybrids, a small isotropic part can be off by tens of per cent or more for that reason, as each record's tests on radicals show. Each cell has one k-point. For the same spin density a coupling goes as 1/S. Against measured couplings, HSE06's median error in size was 7% for nuclei other than transition-metal guests' own, which passed our check, and 39% for those, which missed it: d³ and d⁵ ions were too small, and the d⁷ and d⁸ ions of Co, Ni and Cu too large."], "members": [{"member": "Al_Hf, S = 1", "note": "a small coupling of Zr is rough; the PAW file's error in its metal's a is large", "HSE06": 4.26, "DD-PBE0": 4.32, "r²SCAN": 3.94, "PBEsol": 4.39}, {"member": "Al_Zr, S = 1", "note": "a small coupling of Zr is rough; the PAW file's error in its metal's a is large", "HSE06": 7.56, "DD-PBE0": 7.71, "r²SCAN": 7.43, "PBEsol": 8.43}, {"member": "C_O, S = 1/2", "note": "on site 1 of O's 4 kinds (1 Hf and 2 Zr at a mean 2.11 Å in the crystal); a small coupling of Zr is rough; the PAW file's error in its metal's a is large", "HSE06": 3.25, "DD-PBE0": 3.24, "r²SCAN": 2.78, "PBEsol": 2.56}, {"member": "F_O, S = 1", "note": "on site 2 of O's 4 kinds (2 Hf and 1 Zr at a mean 2.11 Å in the crystal); a small coupling of Zr is rough; the PAW file's error in its metal's a is large", "HSE06": 2.98, "DD-PBE0": 3.31, "r²SCAN": 1.91, "PBEsol": 5.71}, {"member": "Ga_Hf, S = 1", "note": "a small coupling of Zr is rough; the PAW file's error in its metal's a is large", "HSE06": 4.92, "DD-PBE0": 5.01, "r²SCAN": 4.65, "PBEsol": 5.32}, {"member": "H_i, S = 1", "note": "a small coupling of Zr is rough; the PAW file's error in its metal's a is large", "HSE06": 4.92, "DD-PBE0": 5.07, "r²SCAN": 4.54, "PBEsol": 5.97}, {"member": "La_Hf, S = 1", "note": "a small coupling of Zr is rough; the PAW file's error in its metal's a is large", "HSE06": 8.12, "DD-PBE0": 8.31, "r²SCAN": 7.93, "PBEsol": 9.0}, {"member": "La_Zr, S = 1", "note": "a small coupling of Zr is rough; the PAW file's error in its metal's a is large", "HSE06": 6.3, "DD-PBE0": 6.41, "r²SCAN": 6.02, "PBEsol": 6.77}, {"member": "Mg_Hf, S = 1/2", "note": "a small coupling of Zr is rough; the PAW file's error in its metal's a is large", "HSE06": 4.08, "DD-PBE0": 4.21, "r²SCAN": 4.15, "PBEsol": 4.73}, {"member": "N_O, S = 1", "note": "on site 3 of O's 4 kinds (2 Hf and 2 Zr at a mean 2.19 Å in the crystal); a small coupling of Zr is rough; the PAW file's error in its metal's a is large", "HSE06": 14.7, "DD-PBE0": 14.9, "r²SCAN": 14.2, "PBEsol": 15.6}, {"member": "O_i, S = 1/2", "note": "a small coupling of Zr is rough; the PAW file's error in its metal's a is large", "HSE06": 10.8, "DD-PBE0": 10.9, "r²SCAN": 10.3, "PBEsol": 10.2}, {"member": "Sc_Hf, S = 1", "note": "a small coupling of Zr is rough; the PAW file's error in its metal's a is large", "HSE06": 5.42, "DD-PBE0": 5.5, "r²SCAN": 5.11, "PBEsol": 5.63}, {"member": "Si_Hf, S = 3/2", "note": "a small coupling of Zr is rough; the PAW file's error in its metal's a is large", "HSE06": 5.33, "DD-PBE0": 5.51, "r²SCAN": 5.2, "PBEsol": 6.72}, {"member": "Sr_Hf, S = 1/2", "note": "a small coupling of Zr is rough; the PAW file's error in its metal's a is large", "HSE06": 2.51, "DD-PBE0": 2.53, "r²SCAN": 2.46, "PBEsol": 2.14}, {"member": "Y_Hf, S = 1", "note": "a small coupling of Zr is rough; the PAW file's error in its metal's a is large", "HSE06": 4.97, "DD-PBE0": 5.03, "r²SCAN": 4.64, "PBEsol": 4.99}, {"member": "Y_Zr, S = 1", "note": "a small coupling of Zr is rough; the PAW file's error in its metal's a is large", "HSE06": 6.25, "DD-PBE0": 6.4, "r²SCAN": 6.19, "PBEsol": 7.29}, {"member": "v_Hf, S = 1/2", "note": "a small coupling of Zr is rough; never the lowest charge", "HSE06": -22.4, "DD-PBE0": -21.9, "r²SCAN": -22.2, "PBEsol": -20.5}, {"member": "v_O, S = 1/2", "note": "on site 1 of O's 4 kinds (1 Hf and 2 Zr at a mean 2.11 Å in the crystal); another state is close; a small coupling of Zr is rough; the PAW file's error in its metal's a is large; never the lowest charge", "HSE06": 18.1, "DD-PBE0": 18.3, "r²SCAN": 18.0, "PBEsol": 19.0}, {"member": "v_Zr, S = 1/2", "note": "a small coupling of Zr is rough; never the lowest charge", "HSE06": -24.0, "DD-PBE0": -23.3, "r²SCAN": -23.3, "PBEsol": -20.7}], "agreement": {"margin": 1.0, "all methods": {"on_each_member's_sign": {"agree": 19, "disagree": 0}, "on_each_pair's_order": {"agree": 135, "disagree": 1, "too_close_to_tell": 35}}, "DD-PBE0 against HSE06": {"on_each_member's_sign": {"agree": 19, "disagree": 0}, "on_each_pair's_order": {"agree": 143, "disagree": 0, "too_close_to_tell": 28}, "mean_difference": 0.178, "mean_absolute_difference_as_percent_of_the_mean_size": 2.1, "mean_absolute_difference_in_changes_between_members_as_percent_of_their_mean_size": 1.8}, "r²SCAN against HSE06": {"on_each_member's_sign": {"agree": 19, "disagree": 0}, "on_each_pair's_order": {"agree": 143, "disagree": 0, "too_close_to_tell": 28}, "mean_difference": -0.217, "mean_absolute_difference_as_percent_of_the_mean_size": 3.8, "mean_absolute_difference_in_changes_between_members_as_percent_of_their_mean_size": 3.9}, "PBEsol against HSE06": {"on_each_member's_sign": {"agree": 19, "disagree": 0}, "on_each_pair's_order": {"agree": 135, "disagree": 1, "too_close_to_tell": 35}, "mean_difference": 0.799, "mean_absolute_difference_as_percent_of_the_mean_size": 11.5, "mean_absolute_difference_in_changes_between_members_as_percent_of_their_mean_size": 12.1}}}, {"quantity": "the principal hyperfine coupling of ¹⁷O, for the shell and along the axis where it's largest in HSE06, in MHz", "methods_and_checks": ["These are calculated by DFT in VASP, in HSE06, a dielectric-dependent PBE0, r²SCAN and PBEsol, all at HSE06's static structure, with no spin–orbit coupling. Even in the hybrids, a small isotropic part can be off by tens of per cent or more for that reason, as each record's tests on radicals show. Each cell has one k-point. For the same spin density a coupling goes as 1/S. Against measured couplings, HSE06's median error in size was 7% for nuclei other than transition-metal guests' own, which passed our check, and 39% for those, which missed it: d³ and d⁵ ions were too small, and the d⁷ and d⁸ ions of Co, Ni and Cu too large."], "members": [{"member": "Al_Hf, S = 1", "note": "a small coupling of Zr is rough; the PAW file's error in its metal's a is large", "HSE06": 7.29, "DD-PBE0": 7.11, "r²SCAN": 2.15, "PBEsol": 7.4}, {"member": "Al_Zr, S = 1", "note": "a small coupling of Zr is rough; the PAW file's error in its metal's a is large", "HSE06": 6.94, "DD-PBE0": 6.8, "r²SCAN": 2.06, "PBEsol": 7.22}, {"member": "C_O, S = 1/2", "note": "on site 1 of O's 4 kinds (1 Hf and 2 Zr at a mean 2.11 Å in the crystal); a small coupling of Zr is rough; the PAW file's error in its metal's a is large", "HSE06": -11.9, "DD-PBE0": -12.0, "r²SCAN": -17.1, "PBEsol": -11.6}, {"member": "F_O, S = 1", "note": "on site 2 of O's 4 kinds (2 Hf and 1 Zr at a mean 2.11 Å in the crystal); a small coupling of Zr is rough; the PAW file's error in its metal's a is large", "HSE06": -7.61, "DD-PBE0": -7.66, "r²SCAN": -11.7, "PBEsol": -7.32}, {"member": "Ga_Hf, S = 1", "note": "a small coupling of Zr is rough; the PAW file's error in its metal's a is large", "HSE06": 7.22, "DD-PBE0": 7.04, "r²SCAN": 2.13, "PBEsol": 7.28}, {"member": "H_i, S = 1", "note": "a small coupling of Zr is rough; the PAW file's error in its metal's a is large", "HSE06": -10.8, "DD-PBE0": -10.7, "r²SCAN": -15.0, "PBEsol": -9.8}, {"member": "La_Hf, S = 1", "note": "a small coupling of Zr is rough; the PAW file's error in its metal's a is large", "HSE06": 5.94, "DD-PBE0": 5.74, "r²SCAN": 1.49, "PBEsol": 6.05}, {"member": "La_Zr, S = 1", "note": "a small coupling of Zr is rough; the PAW file's error in its metal's a is large", "HSE06": 6.76, "DD-PBE0": 6.57, "r²SCAN": 2.0, "PBEsol": 6.82}, {"member": "Mg_Hf, S = 1/2", "note": "a small coupling of Zr is rough; the PAW file's error in its metal's a is large", "HSE06": -17.9, "DD-PBE0": -17.6, "r²SCAN": -22.2, "PBEsol": -14.7}, {"member": "N_O, S = 1", "note": "on site 3 of O's 4 kinds (2 Hf and 2 Zr at a mean 2.19 Å in the crystal); a small coupling of Zr is rough; the PAW file's error in its metal's a is large", "HSE06": 6.73, "DD-PBE0": 6.51, "r²SCAN": 2.07, "PBEsol": 6.55}, {"member": "O_i, S = 1/2", "note": "a small coupling of Zr is rough; the PAW file's error in its metal's a is large", "HSE06": -22.3, "DD-PBE0": -22.0, "r²SCAN": -25.4, "PBEsol": -19.2}, {"member": "Sc_Hf, S = 1", "note": "a small coupling of Zr is rough; the PAW file's error in its metal's a is large", "HSE06": 6.77, "DD-PBE0": 6.61, "r²SCAN": 1.92, "PBEsol": 6.99}, {"member": "Si_Hf, S = 3/2", "note": "a small coupling of Zr is rough; the PAW file's error in its metal's a is large", "HSE06": -7.11, "DD-PBE0": -7.2, "r²SCAN": -7.97, "PBEsol": -7.31}, {"member": "Sr_Hf, S = 1/2", "note": "a small coupling of Zr is rough; the PAW file's error in its metal's a is large", "HSE06": -26.6, "DD-PBE0": -26.0, "r²SCAN": -30.2, "PBEsol": -21.6}, {"member": "Y_Hf, S = 1", "note": "a small coupling of Zr is rough; the PAW file's error in its metal's a is large", "HSE06": 6.86, "DD-PBE0": 6.73, "r²SCAN": 1.95, "PBEsol": 7.21}, {"member": "Y_Zr, S = 1", "note": "a small coupling of Zr is rough; the PAW file's error in its metal's a is large", "HSE06": 6.89, "DD-PBE0": 6.71, "r²SCAN": 2.06, "PBEsol": 6.99}, {"member": "v_Hf, S = 1/2", "note": "a small coupling of Zr is rough; never the lowest charge", "HSE06": -297.0, "DD-PBE0": -289.0, "r²SCAN": -336.0, "PBEsol": -236.0}, {"member": "v_O, S = 1/2", "note": "on site 1 of O's 4 kinds (1 Hf and 2 Zr at a mean 2.11 Å in the crystal); another state is close; a small coupling of Zr is rough; the PAW file's error in its metal's a is large; never the lowest charge", "HSE06": -15.5, "DD-PBE0": -15.7, "r²SCAN": -22.9, "PBEsol": -15.3}, {"member": "v_Zr, S = 1/2", "note": "a small coupling of Zr is rough; never the lowest charge", "HSE06": -294.0, "DD-PBE0": -286.0, "r²SCAN": -331.0, "PBEsol": -230.0}], "agreement": {"margin": 1.0, "all methods": {"on_each_member's_sign": {"agree": 19, "disagree": 0}, "on_each_pair's_order": {"agree": 133, "disagree": 0, "too_close_to_tell": 38}}, "DD-PBE0 against HSE06": {"on_each_member's_sign": {"agree": 19, "disagree": 0}, "on_each_pair's_order": {"agree": 136, "disagree": 0, "too_close_to_tell": 35}, "mean_difference": 0.804, "mean_absolute_difference_as_percent_of_the_mean_size": 2.5, "mean_absolute_difference_in_changes_between_members_as_percent_of_their_mean_size": 2.6}, "r²SCAN against HSE06": {"on_each_member's_sign": {"agree": 19, "disagree": 0}, "on_each_pair's_order": {"agree": 133, "disagree": 0, "too_close_to_tell": 38}, "mean_difference": -8.02, "mean_absolute_difference_as_percent_of_the_mean_size": 19.7, "mean_absolute_difference_in_changes_between_members_as_percent_of_their_mean_size": 11.2}, "PBEsol against HSE06": {"on_each_member's_sign": {"agree": 19, "disagree": 0}, "on_each_pair's_order": {"agree": 135, "disagree": 0, "too_close_to_tell": 36}, "mean_difference": 7.32, "mean_absolute_difference_as_percent_of_the_mean_size": 18.1, "mean_absolute_difference_in_changes_between_members_as_percent_of_their_mean_size": 19.4}}}, {"quantity": "the principal hyperfine coupling of ⁹¹Zr, for the shell and along the axis where it's largest in HSE06, in MHz", "methods_and_checks": ["These are calculated by DFT in VASP, in HSE06, a dielectric-dependent PBE0, r²SCAN and PBEsol, all at HSE06's static structure, with no spin–orbit coupling. Even in the hybrids, a small isotropic part can be off by tens of per cent or more for that reason, as each record's tests on radicals show. Each cell has one k-point. For the same spin density a coupling goes as 1/S. Against measured couplings, HSE06's median error in size was 7% for nuclei other than transition-metal guests' own, which passed our check, and 39% for those, which missed it: d³ and d⁵ ions were too small, and the d⁷ and d⁸ ions of Co, Ni and Cu too large."], "members": [{"member": "Al_Hf, S = 1", "note": "a small coupling of Zr is rough; the PAW file's error in its metal's a is large", "HSE06": -7.59, "DD-PBE0": -7.62, "r²SCAN": -6.55, "PBEsol": -7.48}, {"member": "Al_Zr, S = 1", "note": "a small coupling of Zr is rough; the PAW file's error in its metal's a is large", "HSE06": -7.63, "DD-PBE0": -7.67, "r²SCAN": -6.81, "PBEsol": -8.62}, {"member": "C_O, S = 1/2", "note": "on site 1 of O's 4 kinds (1 Hf and 2 Zr at a mean 2.11 Å in the crystal); a small coupling of Zr is rough; the PAW file's error in its metal's a is large", "HSE06": -14.4, "DD-PBE0": -15.0, "r²SCAN": -13.5, "PBEsol": -17.7}, {"member": "F_O, S = 1", "note": "on site 2 of O's 4 kinds (2 Hf and 1 Zr at a mean 2.11 Å in the crystal); a small coupling of Zr is rough; the PAW file's error in its metal's a is large", "HSE06": -10.5, "DD-PBE0": -10.5, "r²SCAN": -8.99, "PBEsol": -11.8}, {"member": "Ga_Hf, S = 1", "note": "a small coupling of Zr is rough; the PAW file's error in its metal's a is large", "HSE06": -7.49, "DD-PBE0": -7.46, "r²SCAN": -6.42, "PBEsol": -7.65}, {"member": "H_i, S = 1", "note": "a small coupling of Zr is rough; the PAW file's error in its metal's a is large", "HSE06": -7.75, "DD-PBE0": -7.95, "r²SCAN": -7.06, "PBEsol": -8.87}, {"member": "La_Hf, S = 1", "note": "a small coupling of Zr is rough; the PAW file's error in its metal's a is large", "HSE06": -6.78, "DD-PBE0": -6.75, "r²SCAN": -5.93, "PBEsol": -7.5}, {"member": "La_Zr, S = 1", "note": "a small coupling of Zr is rough; the PAW file's error in its metal's a is large", "HSE06": -6.57, "DD-PBE0": -6.6, "r²SCAN": -5.91, "PBEsol": -7.43}, {"member": "Mg_Hf, S = 1/2", "note": "a small coupling of Zr is rough; the PAW file's error in its metal's a is large", "HSE06": -15.4, "DD-PBE0": -15.6, "r²SCAN": -14.2, "PBEsol": -17.5}, {"member": "N_O, S = 1", "note": "on site 3 of O's 4 kinds (2 Hf and 2 Zr at a mean 2.19 Å in the crystal); a small coupling of Zr is rough; the PAW file's error in its metal's a is large", "HSE06": -10.2, "DD-PBE0": -9.66, "r²SCAN": -8.29, "PBEsol": -9.74}, {"member": "O_i, S = 1/2", "note": "a small coupling of Zr is rough; the PAW file's error in its metal's a is large", "HSE06": -14.5, "DD-PBE0": -15.0, "r²SCAN": -13.6, "PBEsol": -17.5}, {"member": "Sc_Hf, S = 1", "note": "a small coupling of Zr is rough; the PAW file's error in its metal's a is large", "HSE06": -8.04, "DD-PBE0": -8.12, "r²SCAN": -7.27, "PBEsol": -9.39}, {"member": "Si_Hf, S = 3/2", "note": "a small coupling of Zr is rough; the PAW file's error in its metal's a is large", "HSE06": -6.72, "DD-PBE0": -6.71, "r²SCAN": -5.63, "PBEsol": -7.69}, {"member": "Sr_Hf, S = 1/2", "note": "a small coupling of Zr is rough; the PAW file's error in its metal's a is large", "HSE06": -8.39, "DD-PBE0": -8.61, "r²SCAN": -7.84, "PBEsol": -10.1}, {"member": "Y_Hf, S = 1", "note": "a small coupling of Zr is rough; the PAW file's error in its metal's a is large", "HSE06": -8.8, "DD-PBE0": -9.05, "r²SCAN": -8.07, "PBEsol": -10.2}, {"member": "Y_Zr, S = 1", "note": "a small coupling of Zr is rough; the PAW file's error in its metal's a is large", "HSE06": -7.11, "DD-PBE0": -7.52, "r²SCAN": -6.47, "PBEsol": -8.18}, {"member": "v_Hf, S = 1/2", "note": "a small coupling of Zr is rough; never the lowest charge", "HSE06": -20.6, "DD-PBE0": -21.6, "r²SCAN": -22.0, "PBEsol": -25.2}, {"member": "v_O, S = 1/2", "note": "on site 1 of O's 4 kinds (1 Hf and 2 Zr at a mean 2.11 Å in the crystal); another state is close; a small coupling of Zr is rough; the PAW file's error in its metal's a is large; never the lowest charge", "HSE06": 23.6, "DD-PBE0": 20.6, "r²SCAN": 21.4, "PBEsol": 20.6}, {"member": "v_Zr, S = 1/2", "note": "a small coupling of Zr is rough; never the lowest charge", "HSE06": 12.3, "DD-PBE0": 11.9, "r²SCAN": 11.2, "PBEsol": 11.7}], "agreement": {"margin": 1.0, "all methods": {"on_each_member's_sign": {"agree": 19, "disagree": 0}, "on_each_pair's_order": {"agree": 124, "disagree": 0, "too_close_to_tell": 47}}, "DD-PBE0 against HSE06": {"on_each_member's_sign": {"agree": 19, "disagree": 0}, "on_each_pair's_order": {"agree": 130, "disagree": 0, "too_close_to_tell": 41}, "mean_difference": -0.334, "mean_absolute_difference_as_percent_of_the_mean_size": 3.7, "mean_absolute_difference_in_changes_between_members_as_percent_of_their_mean_size": 6.9}, "r²SCAN against HSE06": {"on_each_member's_sign": {"agree": 19, "disagree": 0}, "on_each_pair's_order": {"agree": 126, "disagree": 0, "too_close_to_tell": 45}, "mean_difference": 0.559, "mean_absolute_difference_as_percent_of_the_mean_size": 9.8, "mean_absolute_difference_in_changes_between_members_as_percent_of_their_mean_size": 11.1}, "PBEsol against HSE06": {"on_each_member's_sign": {"agree": 19, "disagree": 0}, "on_each_pair's_order": {"agree": 126, "disagree": 0, "too_close_to_tell": 45}, "mean_difference": -1.46, "mean_absolute_difference_as_percent_of_the_mean_size": 14.1, "mean_absolute_difference_in_changes_between_members_as_percent_of_their_mean_size": 15.8}}}]}